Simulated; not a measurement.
{"series": "Paramagnetic pairs with N on a site of C in diamond, at the charge 0", "what_changes": "its partner (a small v is a vacancy)", "about": "These values are gathered from the members' own records, and the series may have further members that aren't given here. A pair of members is compared in the methods that have both. The methods disagree on it if two put it in opposite orders, each by more than any stated margin, and it's otherwise too close to tell if one is within that margin. Signs are counted likewise. A percentage is null where the mean size is within the margin. Agreement between methods doesn't show that they're right.", "quantities": [{"quantity": "the principal hyperfine coupling of ¹³C, for the shell and along the axis where it's largest in HSE06, in MHz", "methods_and_checks": ["These are calculated by DFT in VASP, in HSE06, a dielectric-dependent PBE0, r²SCAN and PBEsol, all at HSE06's static structure, with no spin–orbit coupling. Even in the hybrids, a small isotropic part can be off by tens of per cent or more for that reason, as each record's tests on radicals show. Each cell has one k-point. For the same spin density a coupling goes as 1/S. Against measured couplings, HSE06's median error in size was 7% for nuclei other than transition-metal guests' own, which passed our check, and 39% for those, which missed it: d³ and d⁵ ions were too small, and the d⁷ and d⁸ ions of Co, Ni and Cu too large."], "members": [{"member": "Be_C, S = 1/2", "HSE06": 178.0, "DD-PBE0": 161.0, "r²SCAN": 166.0, "PBEsol": 118.0}, {"member": "Ge_C, S = 1/2", "HSE06": 318.0, "DD-PBE0": 302.0, "r²SCAN": 359.0, "PBEsol": 249.0}, {"member": "Mg_C, S = 1/2", "HSE06": 191.0, "DD-PBE0": 172.0, "r²SCAN": 198.0, "PBEsol": 112.0}, {"member": "O_C, S = 1/2", "HSE06": 331.0, "DD-PBE0": 316.0, "r²SCAN": 380.0, "PBEsol": 267.0}, {"member": "S_C, S = 1/2", "note": "never the lowest charge", "HSE06": 197.0, "DD-PBE0": 188.0, "r²SCAN": 188.0, "PBEsol": 161.0}, {"member": "Si_C, S = 1/2", "HSE06": 324.0, "DD-PBE0": 307.0, "r²SCAN": 366.0, "PBEsol": 255.0}, {"member": "Sn_C, S = 1/2", "HSE06": 308.0, "DD-PBE0": 292.0, "r²SCAN": 349.0, "PBEsol": 241.0}, {"member": "v_C, S = 1/2", "note": "has opposed spins", "HSE06": 353.0}]}]}